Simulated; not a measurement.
{"formula": "Y10Sb3Se7", "space_group": "C2/m", "property": "orbital make-up of the electronic states", "method": {"name": "r²SCAN+rVV10, with Löwdin's projections of the states", "program": "our DFT code", "known_error": "In our tests on 61 crystals, our DFT code and VASP agreed within 0.05 eV on a centre and 1 point on a share nine times in ten, but another choice of orbitals often changes a share by 10 to 60% of itself, and typically moves a centre by 0.1 eV, or by 0.3 for an early metal's d and 0.7 for a metal's p."}, "notes": ["Our DFT code projects the states on free atoms' orbitals, made orthogonal by Löwdin's method, and our own script averages over energy, so counts and shares are approximate.", "A shell's centre is the mean energy of the middle 80% of its filled states, over all its element's atoms, and its marks are the means around their 10% and 90% points. Its count includes its share of the bonds, so a formally empty shell has one too.", "Energies are from the Fermi level, and states are counted down to −17 eV. A shell may have gaps between its marks, so its centre is a mean and needn't be a level. Weight in a distant band can pull a mark far out, and the centre too.", "Densities of states are of both spins, and are converged to about 5%, except beside narrow peaks and in dips. Those at the Fermi level are averaged over about 0.1 eV, so beside a steep edge they take in its tail.", "The rest of the states lies in shells that aren't named, such as most elements' outer s, or in no orbital, as between the atoms. Most metals' empty p shells aren't projected on, so their neighbours' counts and shares take in part of that weight.", "The d shell of Y is wide enough to take in part of the neighbours' states, so its weight in the filled states and at the Fermi level can be too high.", "These states are calculated without spin–orbit coupling, which would split Sb 5p and Se 4p."], "structure": {"cell": {"a": 7.216, "b": 20.785, "c": 7.189, "beta": 109.39}, "sites": [["Y", "4i", 0.2534, 0, 0.7424], ["Y", "8j", 0.2474, 0.3036, 0.2369], ["Y", "8j", 0.2521, 0.1005, 0.2528], ["Sb", "2a", 0, 0, 0], ["Sb", "4h", 0, 0.2968, 0.5], ["Se", "2d", 0, 0.5, 0.5], ["Se", "4g", 0, 0.2, 0], ["Se", "4g", 0, 0.4032, 0], ["Se", "4h", 0, 0.0995, 0.5]], "relaxed_in": "r²SCAN+rVV10", "starting_structure": "a guess, made by putting other elements into another crystal's structure, and relaxing or resizing it with learned potentials"}, "values": {"filled_shells": {"Y 4d": {"electrons_per_atom": 2.1, "centre_eV": null, "lower_mark_eV": null, "upper_mark_eV": -0.4}, "Sb 5s": {"electrons_per_atom": 1.5, "centre_eV": -10.28, "lower_mark_eV": -10.5, "upper_mark_eV": -9.2}, "Sb 5p": {"electrons_per_atom": 3.9, "centre_eV": -3.24, "lower_mark_eV": -5.0, "upper_mark_eV": -2.3}, "Se 4p": {"electrons_per_atom": 4.6, "centre_eV": -5.15, "lower_mark_eV": -6.1, "upper_mark_eV": -4.0}}, "states_at_the_fermi_level_per_eV_per_atom": 0.44, "mean_states_per_eV_per_atom_in_ranges_from_the_fermi_level": {"−1.5 to 0 eV": 0.23, "−0.3 to 0 eV": 0.36, "0 to 0.3 eV": 0.47, "0 to 1.5 eV": 0.68}, "shares_at_the_fermi_level_percent": {"Y 4d": 83, "Se 4p": 6, "Sb 5p": 4, "the rest": 7}, "states_at_the_fermi_level_per_eV_per_atom_of_its_element": {"Y 4d": 0.72, "Sb 5s": 0.007, "Sb 5p": 0.12, "Se 4p": 0.068}}, "ground_state": {"method": "r²SCAN+rVV10", "program": "our DFT code", "energy_above_hull_meV_per_atom": 8, "magnetic_order": "none"}, "notes_on_the_results": {"notes": ["Part of Y 4d lies far down, among the s bands, which pull its lower mark down to −9.8 eV, and can pull its centre too, which comes out at −3.68 eV, so neither is given as a value.", "Within 1.5 eV of the Fermi level the density of states, per eV and atom and averaged over about 0.1 eV, is highest (1.00) at the upper end of that range. Within 1.5 eV of the Fermi level it is lowest (0.071) at the lower end of that range."]}, "run_times": {"this_property": ["Our DFT code, r²SCAN+rVV10 single point with density of states (20 atoms, 6×6×6 k-mesh, 10×10×10 k-mesh for the density of states): 4.8 min on 16 vCPUs (Intel Xeon)."]}}